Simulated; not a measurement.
{"material": "Fm-3m PbSe(110) on F-43m ScNiBi(110)", "family": "junctions of semiconductors and insulators", "design": {"substrate": "ScNiBi", "film": "PbSe", "fit": 1}, "method": "One abrupt interface between two stoichiometric slabs in vacuum, at 0 K, with the film strained to the substrate. Indices are on the axes of each space group's standard setting. Each crystal was relaxed beforehand in r²SCAN+rVV10 in VASP. The learned potential PET-MAD ranked its faces and endings, and with D3 chose the arrangement, and but for magnetic metals and some other magnets set the film's thinning and inner displacements and each slab's far face, which DFT holds as they are. r²SCAN+rVV10 in our DFT code (PAW, 480 eV, dipole correction) relaxed up to 6 Å on each side of the interface, and the same atoms of each slab alone, for up to three pairs of endings. The values are those of the pair with the highest work of separation less the cost of its two cuts, which is the potential's less what the bare slabs gain in DFT. Band edges are those of the unstrained bulk crystals in HSE06, plus any spin–orbit shift, lined up by the atoms' potentials in each slab's middle, and followed to the interface along any field there. The spin–orbit shifts of ScNiBi and PbSe are HSE06's own, on that build. They're how far the whole zone's edges move, against the mean potential, when the coupling is turned on.", "check_against_measurements": {"summary": "The valence offsets were compared with published measurements on 103 pairs, whatever face was measured, and the conduction offsets on 40, many of them derived from measured gaps. They were 0.91 and 0.93 eV off (root mean square). Half of the valence offsets were within 0.38 eV, but 19 missed by over 1 eV, and the worst by 3.9 eV. Sorted afterwards, those with a face that is said to be made neutral by a partly filled plane, or with a warning of a field, did no better than predicting no change, and those with a gap of over 6 eV were about 1.2 eV off. The work and the dipole are unchecked. About a fifth of the library was added after this comparison: most of its magnets, ordered alloys and semimetals, every crystal of over 24 atoms, and those with Pr, Nd or a noble gas.", "properties": {"valence offset": {"bar": "missed, with a mean error in a change of 0.92 eV, against a bar of 0.35 and 1.76 for predicting no change", "least_change_taken_as_resolved": "0.95 eV"}, "conduction offset": {"bar": "missed, with a mean error in a change of 0.70 eV, against a bar of 0.35 and 1.42 for predicting no change", "least_change_taken_as_resolved": "0.95 eV"}}}, "known_limit": "Our DFT code often warns that a k-mesh, which is shifted off Γ, lacks the crystal's symmetry. For 107 bulk crystals with that warning, the HSE06 gaps were within 0.1 eV of VASP's. Its effect on the slabs is untested.", "warnings": ["Nothing tests how far the two crystals would react in time, or whether this interface could be grown. Other faces, endings or oxygen contents can give very different values."], "caution": "Some of these results are doubtful; see the notes after them.", "substrate": {"formula": "ScNiBi", "space_group": "F-43m", "lattice_lengths_A": [6.195, 6.195, 6.195], "face": "(110)", "cells_in_the_ending": 1, "outer_planes_before_relaxing": "ScNiBi, ScNiBi at 2.2 Å", "on_the_relaxed_bare_face": "each element's outermost atom lies at a depth of 0.0 Å for Bi, 0.3 Å for Sc and 0.4 Å for Ni", "hse06_gap_eV": 0.17, "r2scan_rvv10_gap_without_spin_orbit_coupling_eV": 0.26, "spin_orbit_coupling_included": true, "bare_ionisation_energy_eV": 3.82, "bare_electron_affinity_eV": 3.65}, "film": {"formula": "PbSe", "space_group": "Fm-3m", "lattice_lengths_A": [6.145, 6.145, 6.145], "face": "(110)", "cells_in_the_ending": 1, "outer_planes_before_relaxing": "PbSe, PbSe at 2.2 Å", "on_the_relaxed_bare_face": "each element's outermost atom lies at a depth of 0.0 Å for Se and 0.1 Å for Pb", "note": "The lattice lengths are the unstrained crystal's, and the bare levels the strained film's.", "hse06_gap_eV": 0.15, "r2scan_rvv10_gap_without_spin_orbit_coupling_eV": 0.57, "spin_orbit_coupling_included": true, "bare_ionisation_energy_eV": 4.69, "bare_electron_affinity_eV": 4.53}, "fit": "1 cell of PbSe(110) on 1 of ScNiBi(110), with [1-10] along [1-10], in 27.1 Å² and 55 atoms; the film is strained by +0.8% and +0.8% in the plane and −0.6% along its normal", "values": {"valence_offset_eV": null, "conduction_offset_eV": null, "work_of_separation_J_per_m2": 1.82, "shortest_distance_across_A": 2.42, "interface_dipole_eV": null, "alignment": null}, "standard_errors": {"valence_offset_eV": null, "conduction_offset_eV": null, "interface_dipole_eV": null}, "definitions": {"valence_offset_eV": "The film's valence edge less the substrate's.", "conduction_offset_eV": "The film's conduction edge less the substrate's.", "work_of_separation_J_per_m2": "The energy to part the interface into two relaxed slabs, with the film still strained.", "shortest_distance_across_A": "The shortest distance between an atom of the substrate and one of the film.", "interface_dipole_eV": "How far joining raises the film's levels against the substrate's, from where a common vacuum level puts them.", "standard_errors": "Rough allowances for tied endings, a field in a slab, charge in r²SCAN's bands or a semimetal's gap on the k-mesh. They aren't statistical, and leave out the method's own error."}, "search": ["the learned potential PET-MAD, with D3's dispersion, relaxed 32 placings, and has a work of separation of 1.78 J/m² for this one", "ScNiBi ends, before relaxing and in one cell of its face, in ScNiBi, ScNiBi at 2.2 Å", "PbSe ends, before relaxing and in one cell of its face, in PbSe, PbSe at 2.2 Å"], "other_endings": [], "bonding": "shortest distance across 2.42 Å (Se–Ni, the film's atom first); contacts within 1.17 times their covalent radii and 0.7 Å of both atoms' shortest: Se–Ni 3.7 per nm² at 2.42 Å, Pb–Ni 3.7 per nm² at 2.79 Å, Se–Sc 7.4 per nm² at 2.80 Å, Pb–Bi 7.4 per nm² at 3.20 Å", "structure": {"cell_A": [[4.381, 0.0, 0.0], [0.0, 6.195, 0.0], [0.0, 0.0, 60.48]], "symbols": "Sc Ni Bi Sc Ni Bi Sc Ni Bi Sc Ni Bi Sc Ni Bi Sc Ni Bi Sc Ni Bi Sc Ni Bi Sc Ni Bi Sc Ni Bi Sc Ni Bi Pb Se Pb Se Pb Se Pb Se Pb Se Pb Se Pb Se Pb Se Pb Se Pb Se Pb Se", "substrate_atoms": 33, "positions_from_the_learned_potential_A": [[4.38, 0.11, 7.64], [2.19, 1.65, 7.71], [0.0, 3.16, 7.34], [2.19, 3.09, 9.66], [0.0, 4.64, 9.7], [2.19, 6.18, 9.74], [0.0, 0.0, 11.91], [2.19, 1.55, 11.91], [0.0, 3.1, 11.89], [2.19, 3.1, 14.08], [0.0, 4.65, 14.08], [2.19, 0.0, 14.08], [4.38, 0.0, 16.27], [2.19, 1.55, 16.27], [0.0, 3.1, 16.27], [2.19, 3.1, 18.46], [4.38, 4.65, 18.46], [2.19, 0.0, 18.46], [0.0, 0.0, 20.65], [2.19, 1.55, 20.65], [4.38, 3.1, 20.65], [2.19, 3.1, 22.84], [0.0, 4.65, 22.84], [2.19, 0.0, 22.84], [4.38, 6.19, 25.02], [2.19, 1.54, 25.02], [0.0, 3.09, 25.01], [2.19, 3.09, 27.18], [0.0, 4.66, 27.19], [2.19, 6.18, 27.2], [4.38, 6.13, 29.49], [2.19, 1.54, 29.36], [4.38, 3.07, 29.35], [2.19, 2.72, 53.1], [2.19, 5.51, 53.14], [4.38, 5.61, 51.21], [0.0, 2.5, 51.19], [2.19, 2.6, 48.81], [2.19, 5.49, 48.81], [0.0, 5.58, 46.74], [0.0, 2.48, 46.74], [2.19, 2.48, 44.58], [2.19, 5.58, 44.58], [0.0, 5.58, 42.43], [0.0, 2.48, 42.43], [2.19, 2.48, 40.27], [2.19, 5.58, 40.27], [0.0, 5.58, 38.11], [0.0, 2.48, 38.11], [2.19, 2.48, 35.94], [2.19, 5.56, 35.77], [4.38, 5.73, 33.76], [4.38, 2.38, 33.85], [2.19, 3.07, 31.72], [2.19, 6.17, 31.2]], "relaxed_positions_A": [[4.38, 0.11, 7.64], [2.19, 1.65, 7.71], [0.0, 3.16, 7.34], [2.19, 3.09, 9.66], [0.0, 4.64, 9.7], [2.19, 6.18, 9.74], [0.0, 0.0, 11.91], [2.19, 1.55, 11.91], [0.0, 3.1, 11.89], [2.19, 3.1, 14.08], [0.0, 4.65, 14.08], [2.19, 0.0, 14.08], [4.38, 0.0, 16.27], [2.19, 1.55, 16.27], [0.0, 3.1, 16.27], [2.19, 3.1, 18.46], [4.38, 4.65, 18.46], [2.19, 0.0, 18.46], [0.0, 0.0, 20.65], [2.19, 1.55, 20.65], [4.38, 3.1, 20.65], [2.19, 3.1, 22.84], [0.0, 4.65, 22.84], [2.19, 0.0, 22.84], [4.38, 6.19, 25.03], [2.19, 1.54, 25.03], [-0.0, 3.1, 25.02], [2.19, 3.08, 27.2], [-0.0, 4.66, 27.22], [2.19, 6.18, 27.22], [4.38, 6.12, 29.51], [2.19, 1.54, 29.37], [4.38, 3.08, 29.37], [2.19, 2.72, 53.08], [2.19, 5.5, 53.12], [4.38, 5.61, 51.19], [0.0, 2.5, 51.17], [2.19, 2.59, 48.79], [2.19, 5.49, 48.78], [-0.0, 5.57, 46.72], [-0.0, 2.48, 46.72], [2.19, 2.48, 44.56], [2.19, 5.57, 44.56], [-0.0, 5.57, 42.4], [-0.0, 2.48, 42.4], [2.19, 2.48, 40.24], [2.19, 5.57, 40.24], [-0.0, 5.57, 38.08], [-0.0, 2.48, 38.08], [2.19, 2.51, 35.89], [2.19, 5.57, 35.78], [4.38, 5.78, 33.72], [4.38, 2.43, 33.86], [2.19, 3.08, 31.7], [2.19, 6.2, 31.25]], "largest_force_eV_per_A": 0.014}, "notes_on_the_results": {"warnings": ["Spin–orbit coupling may close or invert ScNiBi's gap, so its edges may be out by a few tenths of an eV.", "Spin–orbit coupling may close or invert PbSe's gap, so its edges may be out by a few tenths of an eV.", "The comparison with measurements had no search of the whole zone, and took every spin–orbit shift from r²SCAN, so it doesn't test how the edges of ScNiBi and PbSe are found here."], "why_null": "Values of valence_offset_eV, conduction_offset_eV, interface_dipole_eV and alignment that aren't known to be sound are left out."}, "run_times": ["structure search with the learned potential PET-MAD and D3 (55 atoms): 135 s on 16 vCPUs (AMD EPYC).", "r²SCAN+rVV10 potentials and edges of a bulk crystal in our DFT code, 2 runs (2 to 3 atoms): 4 to 10 s each on 16 vCPUs (AMD EPYC).", "HSE06 band edges of a bulk crystal in our DFT code, 2 runs (2 to 3 atoms): 6 to 7 s each on 16 vCPUs (AMD EPYC).", "r²SCAN+rVV10 relaxation of a slab in our DFT code, 3 runs (22 to 55 atoms): 51 to 274 s each on 16 vCPUs (AMD EPYC).", "r²SCAN+rVV10 single point of a slab in our DFT code, 3 runs (22 to 55 atoms): 29 to 281 s each on 16 vCPUs (AMD EPYC, Intel Xeon).", "HSE06 band edges of ScNiBi, at listed points and over the zone, in our DFT code (3 atoms): 16 s on 16 vCPUs (Intel Xeon).", "HSE06 band edges of ScNiBi over the zone, without and with spin–orbit coupling, each started from r²SCAN, in our DFT code (3 atoms): 32 s on 16 vCPUs (Intel Xeon).", "HSE06 band edges of PbSe, at listed points and over the zone, in our DFT code (2 atoms): 9 s on 16 vCPUs (Intel Xeon).", "HSE06 band edges of PbSe over the zone, without and with spin–orbit coupling, each started from r²SCAN, in our DFT code (2 atoms): 41 s on 16 vCPUs (Intel Xeon)."]}